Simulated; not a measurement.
{"subject": "Diffusion of O along the coincidence interface of Ru(0001) with N-terminated WC-type TaN(0001)", "series": ["Solutes and the host's own atoms diffusing along the coincidence interface of Ru(0001) with N-terminated WC-type TaN(0001), in which the moving element changes", "Diffusion of O along interfaces of Ru (hcp), in which the liner or cap changes"], "method": "Plane-wave PAW r²SCAN, at a cutoff of 540 eV, with no spin–orbit coupling, zero-point energy, tunnelling or entropy. The periodic cell has 187 sites and one defect, 10.8 Å from its images. Its size is fixed, as are the atoms at its second interface, 12.3 Å away through the Ru and 10.0 Å on the other side. The perfect crystal's cell has 96 sites, and meshes that are about as dense. A learned potential proposed the defect's forms and the hops between them, some of several atoms at once, from 4.5 Å into the Ru, where heights are negative, to 1.0 Å beyond the interface. The guest wasn't tried on the sites of the TaN or inside that, where it may lie lower. An optimiser of ours then relaxed on r²SCAN's forces the forms that might be lowest, and the forms and saddles of the lowest routes, aiming at 0.03 eV/Å, on 4 k-points and with a Gaussian smearing of 0.25 eV. Those runs had no spin. For some lesser hop it found only a path that stays under the route's top, and no saddle. Hops in which atoms pass from site to site in a ring round the cell were left out. Each relaxed hop was traced from end to end, in steps that move no atom by more than about 1 Å, so a short one may have no points but its ends and its top. No frequencies were calculated. Each energy is a single point on 25 k-points, with a search for lower electronic states, extrapolated from a smearing of 0.15 eV. There the program solves a few k-points and interpolates to the rest, and the search's trials take a coarser mesh. The other methods are such single points on r²SCAN's deciding structures, on 25 k-points, scaled to their own volume of Ru: PBEsol (510 eV, lengths × 0.9954) and RPBE (510 eV, lengths × 1.0116). Lengths, charges and moments are r²SCAN's. A route is a chain of hops that carries O on without end, at least partly along the named direction, and its migration barrier is its highest point over that defect's lowest form. Each activation energy counts from the lowest state in its own cell, so where the interface binds the mover it can have a higher one than the crystal and still carry more. An activation energy adds the cost of forming that defect from the lowest state of O in the same cell, with the host's atoms taken from or given to the perfect crystal. O was made to travel only as an interstitial.", "known_errors": "In random cases without a gap, a second search, twice as hard and on another potential, changed the easiest direction's value by 0.03 eV on average (2% of the mean value), and by over 0.1 eV in 4 of 32, and the other direction's by 0.02 eV on average (1% of the mean value), and by over 0.1 eV in 3 of 32. In tests, mostly of metals' grain boundaries, a new search in a cell of about twice the area changed the easiest direction's value by 0.15 eV on average (8% of the mean value), and by over 0.1 eV in 7 of 12, and the other direction's by 0.13 eV on average (6% of the mean value), and by over 0.1 eV in 3 of 11. One ordered boundary or interface at 0 K isn't a real one, which is more disordered and has many routes.", "lab_check": "This sort missed its lab check, of activation energies along wires' interfaces. Differences between liners or caps were off by 0.39 eV, or 128% of their measured size. Real liners and caps are often amorphous, and ours are crystals.", "clean_interface": {"method": "r²SCAN", "surface_cells_of_wire_and_partner": [16, 13], "angle_between_their_shortest_lattice_vectors_deg": 13.9, "wire_strain_percent": 0, "partner_principal_strains_percent": [2.2, 2.2], "wire_thickness_A": 12.3, "partner_thickness_A": 10.0, "wire_atoms_in_a_full_layer": 16, "wire_atoms_added_at_the_interface": 0, "wires_outer_layers": [{"atoms": 16, "spacing_from_the_partners_first_layer_A": 1.81}], "pairs_across_the_interface": {"Ru-N": {"shortest_A": 1.97, "within_2.6_A": {"pairs_per_nm2": 18.7, "mean_A": 2.11}}, "Ru-Ta": {"shortest_A": 2.98, "within_3.79_A": {"pairs_per_nm2": 35.5, "mean_A": 3.43}}}, "work_of_separation_J_m2": 3.05, "work_of_parting_one_layer_within_the_wire_J_m2": 5.81, "found_by": "learned potentials' searches over translations and the number of the wire's atoms, with the lowest forms relaxed in r²SCAN. The orientation and termination were chosen, and the interface was kept sharp."}, "in_the_perfect_crystal": [{"defect": "O on a site", "searched": {"PET-MAD": {"starts": 5, "forms": 1}, "r²SCAN": {"forms": 1}}, "forms": [{"form": "A", "O": {"neighbours_A": {"Ru": [1.97, 1.97, 1.97]}, "next_atom_beyond_those_A": 2.92, "Voronoi_volume_A3": 13.0, "from_the_nearest_Ru_site_A": 1.0, "Bader_charge_e": -0.89}, "over_the_lowest_form_eV": {"r²SCAN": 0.0}}], "lowest_form_over_the_lowest_state_of_O_here_eV": {"r²SCAN": 0.29, "PBEsol": 0.32, "RPBE": 0.17}}, {"defect": "O as an interstitial", "searched": {"PET-MAD": {"starts": 23, "forms": 2, "paths": 17}, "r²SCAN": {"forms": 2, "paths": 1, "further_tops_looked_at": 1}}, "forms": [{"form": "A", "O": {"neighbours_A": {"Ru": [1.87, 1.9, 1.91, 1.91]}, "next_atom_beyond_those_A": 2.8, "Voronoi_volume_A3": 9.8, "Bader_charge_e": -0.98}, "over_the_lowest_form_eV": {"r²SCAN": 0.0}}, {"form": "B", "O": {"neighbours_A": {"Ru": [1.97, 1.97, 1.97, 2.15, 2.15, 2.15]}, "next_atom_beyond_those_A": 3.27, "Voronoi_volume_A3": 8.8, "Bader_charge_e": -1.05}, "over_the_lowest_form_eV": {"r²SCAN": 0.46}}], "lowest_form_over_the_lowest_state_of_O_here_eV": {"r²SCAN": 0.0, "PBEsol": 0.0, "RPBE": 0.0}, "main_hops": [{"hop": 1, "between_forms": ["B", "B"], "atoms_that_move_A": [["O", 2.13]], "O_at_the_top": {"neighbours_A": {"Ru": [1.84, 1.84, 1.84]}, "next_atom_beyond_those_A": 2.68, "Voronoi_volume_A3": 9.6, "Bader_charge_e": -0.95}, "top_over_its_two_ends_eV": {"r²SCAN": [0.67, 0.67]}, "top_over_the_lowest_form_eV": {"r²SCAN": 1.13}}], "lowest_route_in_any_direction": {"hops_in_a_repeat": 2, "repeat_A": 4.26, "highest_hop": 1, "migration_barrier_eV": {"r²SCAN": 1.13, "PBEsol": 1.04, "RPBE": 0.99}}}], "at_the_interface": [{"defect": "O on a site", "searched": {"PET-MAD": {"starts": 28, "forms": 13}, "r²SCAN": {"forms": 2}}, "forms": [{"form": "A", "O": {"height_A": -1.76, "neighbours_A": {"Ru": [1.97, 1.98, 1.98]}, "next_atom_beyond_those_A": 2.84, "Voronoi_volume_A3": 12.5, "from_the_nearest_Ru_site_A": 0.84, "Bader_charge_e": -0.89}, "over_the_lowest_form_eV": {"r²SCAN": 0.0}}], "lowest_form_over_the_lowest_state_of_O_here_eV": {"r²SCAN": 0.0, "PBEsol": 0.0, "RPBE": 0.0}}, {"defect": "O as an interstitial", "searched": {"PET-MAD": {"starts": 167, "forms": 66, "paths": 476}, "r²SCAN": {"forms": 7, "paths": 5, "further_tops_looked_at": 2}}, "forms": [{"form": "A", "O": {"height_A": -1.2, "neighbours_A": {"Ru": [1.98, 1.98, 1.99, 1.99]}, "next_atom_beyond_those_A": 2.76, "Voronoi_volume_A3": 10.7, "Bader_charge_e": -0.99}, "over_the_lowest_form_eV": {"r²SCAN": 0.0}}, {"form": "B", "O": {"height_A": -1.38, "neighbours_A": {"Ru": [1.92, 1.94, 1.94, 1.95], "N": [2.44]}, "next_atom_beyond_those_A": 3.08, "Voronoi_volume_A3": 10.1, "Bader_charge_e": -0.98}, "over_the_lowest_form_eV": {"r²SCAN": 0.04}}, {"form": "C", "O": {"height_A": -1.32, "neighbours_A": {"Ru": [1.94, 1.94, 1.95, 1.95]}, "next_atom_beyond_those_A": 2.51, "Voronoi_volume_A3": 10.3, "Bader_charge_e": -0.98}, "over_the_lowest_form_eV": {"r²SCAN": 0.1}}, {"form": "D", "O": {"height_A": -1.36, "neighbours_A": {"Ru": [1.9, 2.01, 2.05, 2.13, 2.16]}, "next_atom_beyond_those_A": 2.72, "Voronoi_volume_A3": 9.5, "Bader_charge_e": -0.99}, "atoms_between_sites": ["O", "Ru"], "over_the_lowest_form_eV": {"r²SCAN": 0.66}}, {"form": "E", "O": {"height_A": -1.26, "neighbours_A": {"Ru": [1.92, 1.97, 2.02, 2.13]}, "next_atom_beyond_those_A": 2.4, "Voronoi_volume_A3": 9.6, "Bader_charge_e": -1.0}, "over_the_lowest_form_eV": {"r²SCAN": 0.72}}, {"form": "F", "O": {"height_A": -1.47, "neighbours_A": {"Ru": [1.97, 2.06, 2.08, 2.1, 2.12]}, "next_atom_beyond_those_A": 2.49, "Voronoi_volume_A3": 9.7, "Bader_charge_e": -1.01}, "atoms_between_sites": ["O", "Ru"], "host_atoms_well_off_their_sites": 1, "over_the_lowest_form_eV": {"r²SCAN": 0.83}}], "lowest_form_over_the_lowest_state_of_O_here_eV": {"r²SCAN": 1.33, "PBEsol": 1.32, "RPBE": 1.48}, "main_hops": [{"hop": 1, "between_forms": ["D", "C"], "atoms_that_move_A": [["O", 1.54]], "O_at_the_top": {"height_A": -1.24, "neighbours_A": {"Ru": [1.87, 1.93, 1.98]}, "next_atom_beyond_those_A": 2.29, "Voronoi_volume_A3": 10.1, "Bader_charge_e": -0.98}, "top_over_its_two_ends_eV": {"r²SCAN": [0.54, 1.11]}, "top_over_the_lowest_form_eV": {"r²SCAN": 1.21}}, {"hop": 2, "between_forms": ["D", "B"], "atoms_that_move_A": [["O", 1.33]], "O_at_the_top": {"height_A": -1.34, "neighbours_A": {"Ru": [1.89, 1.91, 1.98]}, "next_atom_beyond_those_A": 2.28, "Voronoi_volume_A3": 9.5, "Bader_charge_e": -0.99}, "top_over_its_two_ends_eV": {"r²SCAN": [0.59, 1.21]}, "top_over_the_lowest_form_eV": {"r²SCAN": 1.25}}, {"hop": 3, "between_forms": ["F", "C"], "atoms_that_move_A": [["O", 1.35]], "O_at_the_top": {"height_A": -1.45, "neighbours_A": {"Ru": [1.93, 1.95, 1.97]}, "next_atom_beyond_those_A": 2.39, "Voronoi_volume_A3": 10.1, "Bader_charge_e": -1.0}, "top_over_its_two_ends_eV": {"r²SCAN": [0.44, 1.17]}, "top_over_the_lowest_form_eV": {"r²SCAN": 1.27}}, {"hop": 4, "between_forms": ["B", "E"], "atoms_that_move_A": [["O", 1.63]], "O_at_the_top": {"height_A": -1.34, "neighbours_A": {"Ru": [1.89, 1.9, 1.96]}, "next_atom_beyond_those_A": 2.4, "Voronoi_volume_A3": 9.9, "Bader_charge_e": -0.98}, "top_over_its_two_ends_eV": {"r²SCAN": [1.24, 0.57]}, "top_over_the_lowest_form_eV": {"r²SCAN": 1.28}}], "lowest_route_along_[2-1-10]": {"hops_in_a_repeat": 10, "repeat_A": {"[2-1-10]": 10.82, "[01-10]": 0.0}, "highest_hop": 4, "migration_barrier_eV": {"r²SCAN": 1.28, "PBEsol": 1.34, "RPBE": 1.11}}, "lowest_route_along_[01-10]": {"hops_in_a_repeat": 10, "repeat_A": {"[2-1-10]": 5.41, "[01-10]": 9.37}, "highest_hop": 4, "migration_barrier_eV": {"r²SCAN": 1.28, "PBEsol": 1.34, "RPBE": 1.11}}}], "result": {"in the perfect crystal": {"carried_in_r²SCAN_by": "O as an interstitial", "activation_energy_eV": {"r²SCAN": 1.13, "PBEsol": 1.04, "RPBE": 0.99}}, "along [2-1-10]": {"carried_in_r²SCAN_by": "O as an interstitial", "activation_energy_eV": {"r²SCAN": 2.62, "PBEsol": 2.66, "RPBE": 2.59}}, "along [01-10]": {"carried_in_r²SCAN_by": "O as an interstitial", "activation_energy_eV": {"r²SCAN": 2.62, "PBEsol": 2.66, "RPBE": 2.59}}, "segregation_energy_eV_negative_if_bound": {"r²SCAN": -2.1, "PBEsol": -2.08, "RPBE": -2.13}, "easiest_top_over_the_lowest_state_in_the_perfect_crystal_eV": {"r²SCAN": 0.52, "PBEsol": 0.59, "RPBE": 0.46}, "easiest_direction_less_the_perfect_crystal_eV": {"r²SCAN": 1.48, "PBEsol": 1.63, "RPBE": 1.61}, "agreement": "The methods agree on the sign. In r²SCAN, PBEsol and RPBE the activation energy is higher along the interface. They span 0.15 eV, or 9% of the largest.", "with_the_segregation_energy_counted": {"about": "That difference plus the segregation energy is the change in the activation energy of the flux of O, while it's dilute and in equilibrium with the perfect crystal. A strongly bound one soon fills its sites, and then gains less.", "easiest_direction_less_the_perfect_crystal_eV": {"r²SCAN": -0.62, "PBEsol": -0.45, "RPBE": -0.53}, "agreement": "The methods agree on the sign. In r²SCAN, PBEsol and RPBE that flux has a lower activation energy along the interface. They span 0.17 eV, or 27% of the largest."}, "log10_rates": {"about": "The common logarithm of (kT/h) exp(−E/kT), per second, with that activation energy as E. The prefactor is assumed, and entropies and correlation are left out, so it may be off by a few powers of ten.", "at_100_C": {"easiest direction": {"r²SCAN": -22.5, "PBEsol": -23.0, "RPBE": -22.1, "spread": 0.9}, "perfect crystal": {"r²SCAN": -2.4, "PBEsol": -1.2, "RPBE": -0.5, "spread": 1.9}}, "at_400_C": {"easiest direction": {"r²SCAN": -6.5, "PBEsol": -6.8, "RPBE": -6.2, "spread": 0.6}, "perfect crystal": {"r²SCAN": 4.7, "PBEsol": 5.4, "RPBE": 5.7, "spread": 1.0}}}}, "structures": {"of": "O as an interstitial, at the interface, relaxed in r²SCAN", "cell_A": [[10.8172, 0.0, 0.0], [-5.4086, 9.368, 0.0], [-5.4086, 3.1227, 22.3276]], "interface_at_z_A": 11.16, "symbols": "Ru Ru Ru Ru Ru Ru Ru Ru Ru Ru Ru Ru Ru Ru Ru Ru Ta Ta Ta Ta Ta Ta Ta Ta Ta Ta Ta Ta Ta N N N N N N N N N N N N N Ru Ru Ru Ru Ru Ru Ru Ru Ru Ru Ru Ru Ru Ru Ru Ru Ru Ru Ru Ru Ru Ru Ru Ru Ru Ru Ru Ru Ru Ru Ru Ru Ru Ru Ru Ru Ru Ru Ru Ru Ru Ru Ru Ru Ru Ru Ru Ru Ru Ru Ru Ru Ru Ru Ru Ru Ru Ru Ru Ru Ru Ru Ru Ru Ru Ru Ru Ru Ru Ru Ru Ru Ru Ru Ru Ru Ru Ru Ru Ru N N N N N N N N N N N N N Ta Ta Ta Ta Ta Ta Ta Ta Ta Ta Ta Ta Ta N N N N N N N N N N N N N Ta Ta Ta Ta Ta Ta Ta Ta Ta Ta Ta Ta Ta N N N N N N N N N N N N N O", "lowest_form_A": [[3.92, 3.11, 22.01], [2.55, 5.54, 21.94], [1.13, 7.89, 22.0], [-0.23, 10.15, 21.94], [-4.21, 3.13, 22.05], [-5.6, 5.44, 22.06], [-6.99, 7.84, 22.0], [-8.3, 10.2, 22.0], [-1.51, 3.24, 22.06], [-2.92, 5.52, 22.1], [-4.34, 7.84, 22.05], [-5.66, 10.25, 21.94], [1.16, 3.28, 22.01], [-0.2, 5.6, 22.05], [-1.64, 7.88, 22.06], [-3.02, 10.18, 22.01], [-6.67, 8.16, 19.03], [-4.58, 6.02, 19.01], [-3.72, 8.9, 19.03], [-2.51, 3.83, 19.01], [-1.65, 6.72, 19.01], [-0.82, 9.62, 19.02], [-5.82, 11.03, 19.02], [0.41, 4.53, 19.03], [1.24, 7.45, 19.03], [-8.73, 10.32, 19.03], [-2.92, 11.77, 19.06], [3.3, 5.28, 19.02], [5.38, 3.14, 19.03], [-4.97, 7.68, 20.16], [-2.92, 5.52, 20.11], [-2.04, 8.37, 20.16], [-0.89, 3.34, 20.16], [-0.02, 6.23, 20.16], [0.83, 9.14, 20.27], [-4.19, 10.52, 20.27], [2.05, 4.13, 20.27], [2.89, 6.96, 20.27], [-7.06, 9.83, 20.27], [-1.19, 11.28, 20.27], [-5.82, 4.86, 20.16], [-9.16, 12.03, 20.16], [7.92, 0.83, 1.75], [6.57, 3.17, 1.76], [5.2, 5.52, 1.75], [3.83, 7.86, 1.75], [-0.22, 0.83, 1.78], [-1.56, 3.18, 1.75], [-2.92, 5.52, 1.74], [-4.29, 7.85, 1.76], [2.49, 0.84, 1.8], [1.14, 3.19, 1.8], [-0.22, 5.55, 1.76], [-1.57, 7.87, 1.75], [5.21, 0.84, 1.78], [3.85, 3.18, 1.8], [2.49, 5.53, 1.78], [1.14, 7.88, 1.75], [3.85, 9.42, 3.9], [7.91, 2.4, 3.88], [6.55, 4.74, 3.87], [5.19, 7.08, 3.88], [-4.27, 9.42, 3.9], [-0.21, 2.39, 3.9], [-1.56, 4.74, 3.87], [-2.92, 7.09, 3.87], [-1.56, 9.43, 3.9], [2.49, 2.4, 3.91], [1.14, 4.74, 3.9], [-0.21, 7.09, 3.88], [1.15, 9.43, 3.89], [5.2, 2.4, 3.9], [3.84, 4.74, 3.9], [2.49, 7.08, 3.89], [2.5, 10.2, 6.03], [6.55, 3.18, 6.03], [5.2, 5.52, 6.04], [3.84, 7.86, 6.03], [-5.63, 10.2, 6.05], [-1.56, 3.18, 6.04], [-2.91, 5.52, 6.01], [-4.27, 7.87, 6.03], [-2.91, 10.17, 6.03], [1.11, 3.2, 6.03], [-0.21, 5.53, 6.03], [-1.56, 7.87, 6.04], [-0.2, 10.21, 6.05], [3.88, 3.2, 6.03], [2.49, 5.54, 6.05], [1.15, 7.87, 6.03], [3.85, 9.42, 8.19], [7.9, 2.38, 8.13], [6.55, 4.74, 8.12], [5.18, 7.09, 8.13], [-4.24, 9.44, 8.21], [-0.2, 2.4, 8.18], [-1.56, 4.74, 8.12], [-2.92, 7.08, 8.12], [-1.57, 9.44, 8.18], [2.49, 2.4, 7.98], [1.14, 4.71, 8.21], [-0.2, 7.09, 8.13], [1.15, 9.43, 8.19], [5.17, 2.41, 8.21], [3.84, 4.73, 8.18], [2.49, 7.08, 8.19], [2.54, 10.24, 10.28], [6.66, 3.13, 10.18], [5.24, 5.51, 10.17], [3.85, 7.81, 10.28], [-5.62, 10.22, 10.29], [-1.57, 3.22, 10.17], [-2.91, 5.52, 10.15], [-4.37, 7.79, 10.18], [-2.97, 9.89, 10.6], [0.89, 3.39, 10.59], [-0.22, 5.65, 10.18], [-1.6, 7.84, 10.17], [-0.22, 10.2, 10.29], [4.15, 3.29, 10.59], [2.5, 5.52, 10.29], [1.09, 7.88, 10.28], [-4.93, 7.69, 12.12], [-2.92, 5.52, 12.13], [-2.09, 8.44, 12.06], [-0.8, 3.34, 12.07], [-0.03, 6.18, 12.12], [0.82, 9.13, 11.99], [-4.14, 10.54, 12.11], [2.04, 4.07, 12.11], [2.91, 6.95, 11.99], [-7.07, 9.86, 11.99], [4.17, 1.96, 12.11], [4.96, 4.78, 12.06], [7.03, 2.69, 12.12], [-6.66, 8.16, 13.23], [-4.6, 6.0, 13.24], [-3.75, 8.9, 13.3], [-2.49, 3.83, 13.24], [-1.66, 6.73, 13.24], [-0.81, 9.61, 13.27], [-5.84, 11.02, 13.27], [0.42, 4.56, 13.3], [1.25, 7.45, 13.23], [2.08, 10.32, 13.23], [2.49, 2.4, 13.32], [3.31, 5.3, 13.27], [5.39, 3.11, 13.3], [-5.0, 7.68, 14.74], [-2.92, 5.52, 14.73], [-2.07, 8.41, 14.74], [-0.84, 3.34, 14.74], [-0.0, 6.24, 14.74], [0.84, 9.12, 14.72], [-4.17, 10.56, 14.77], [2.07, 4.08, 14.77], [2.9, 6.97, 14.72], [-7.08, 9.84, 14.72], [-1.25, 11.28, 14.77], [4.97, 4.81, 14.74], [-3.75, 2.64, 14.74], [-6.66, 8.16, 16.14], [-4.58, 6.0, 16.13], [-3.74, 8.88, 16.16], [-2.5, 3.84, 16.13], [-1.66, 6.72, 16.13], [-0.83, 9.61, 16.15], [-5.83, 11.04, 16.15], [0.41, 4.56, 16.16], [1.25, 7.45, 16.14], [2.08, 10.32, 16.14], [2.49, 2.4, 16.17], [3.32, 5.28, 16.15], [5.4, 3.12, 16.16], [-5.0, 7.68, 17.54], [-2.92, 5.52, 17.52], [-2.07, 8.41, 17.54], [-0.84, 3.34, 17.54], [0.0, 6.25, 17.54], [0.84, 9.13, 17.56], [-4.16, 10.56, 17.57], [2.07, 4.07, 17.57], [2.9, 6.97, 17.56], [-7.07, 9.83, 17.56], [-1.25, 11.29, 17.57], [4.97, 4.81, 17.54], [-3.75, 2.63, 17.54], [-2.91, 11.77, 9.96]], "top_of_the_easiest_route_A": [[3.92, 3.11, 22.01], [2.55, 5.54, 21.94], [1.13, 7.89, 22.0], [-0.23, 10.15, 21.94], [-4.21, 3.13, 22.05], [-5.6, 5.44, 22.06], [-6.99, 7.84, 22.0], [-8.3, 10.2, 22.0], [-1.51, 3.24, 22.06], [-2.92, 5.52, 22.1], [-4.34, 7.84, 22.05], [-5.66, 10.25, 21.94], [1.16, 3.28, 22.01], [-0.2, 5.6, 22.05], [-1.64, 7.88, 22.06], [-3.02, 10.18, 22.01], [-6.67, 8.16, 19.03], [-4.58, 6.02, 19.01], [-3.72, 8.9, 19.03], [-2.51, 3.83, 19.01], [-1.65, 6.72, 19.01], [-0.82, 9.62, 19.02], [-5.82, 11.03, 19.02], [0.41, 4.53, 19.03], [1.24, 7.45, 19.03], [-8.73, 10.32, 19.03], [-2.92, 11.77, 19.06], [3.3, 5.28, 19.02], [5.38, 3.14, 19.03], [-4.97, 7.68, 20.16], [-2.92, 5.52, 20.11], [-2.04, 8.37, 20.16], [-0.89, 3.34, 20.16], [-0.02, 6.23, 20.16], [0.83, 9.14, 20.27], [-4.19, 10.52, 20.27], [2.05, 4.13, 20.27], [2.89, 6.96, 20.27], [-7.06, 9.83, 20.27], [-1.19, 11.28, 20.27], [-5.82, 4.86, 20.16], [-9.16, 12.03, 20.16], [7.92, 0.84, 1.74], [6.57, 3.18, 1.75], [5.2, 5.52, 1.74], [3.83, 7.86, 1.75], [-0.22, 0.84, 1.78], [-1.56, 3.19, 1.74], [-2.92, 5.53, 1.73], [-4.29, 7.86, 1.75], [2.48, 0.84, 1.8], [1.14, 3.19, 1.79], [-0.22, 5.55, 1.75], [-1.57, 7.88, 1.74], [5.21, 0.84, 1.78], [3.85, 3.18, 1.79], [2.49, 5.54, 1.78], [1.14, 7.89, 1.75], [3.84, 9.43, 3.89], [7.91, 2.41, 3.87], [6.55, 4.75, 3.85], [5.19, 7.09, 3.87], [-4.27, 9.44, 3.9], [-0.2, 2.41, 3.89], [-1.56, 4.75, 3.85], [-2.92, 7.1, 3.86], [-1.57, 9.45, 3.9], [2.49, 2.42, 3.91], [1.13, 4.76, 3.89], [-0.22, 7.11, 3.86], [1.14, 9.45, 3.9], [5.2, 2.42, 3.89], [3.84, 4.75, 3.89], [2.48, 7.1, 3.89], [2.49, 10.24, 6.02], [6.56, 3.2, 6.02], [5.2, 5.54, 6.03], [3.86, 7.89, 6.0], [-5.63, 10.23, 6.04], [-1.56, 3.21, 6.02], [-2.92, 5.54, 5.99], [-4.28, 7.88, 6.02], [-2.93, 10.24, 6.04], [1.13, 3.22, 6.05], [-0.22, 5.55, 6.02], [-1.57, 7.89, 6.01], [-0.22, 10.24, 6.03], [3.85, 3.21, 6.04], [2.49, 5.52, 6.0], [1.12, 7.9, 6.01], [3.85, 9.44, 8.12], [7.91, 2.43, 8.13], [6.56, 4.76, 8.12], [5.2, 7.14, 8.16], [-4.3, 9.47, 8.16], [-0.22, 2.43, 8.17], [-1.56, 4.78, 8.12], [-2.91, 7.11, 8.11], [-1.59, 9.46, 8.14], [2.48, 2.45, 8.17], [1.14, 4.81, 8.18], [-0.23, 7.13, 8.11], [1.09, 9.47, 8.15], [5.2, 2.45, 8.17], [3.84, 4.8, 8.16], [2.5, 7.15, 8.01], [2.52, 10.26, 10.23], [6.65, 3.14, 10.22], [5.23, 5.43, 10.21], [4.22, 7.7, 10.69], [-5.62, 10.29, 10.35], [-1.49, 3.26, 10.21], [-2.9, 5.54, 10.17], [-4.23, 7.88, 10.17], [-3.02, 10.28, 10.19], [1.17, 3.31, 10.21], [-0.2, 5.69, 10.2], [-1.69, 7.96, 10.2], [-0.39, 10.34, 10.21], [3.87, 3.22, 10.2], [2.53, 5.45, 10.33], [0.79, 8.13, 10.5], [-5.0, 7.67, 12.1], [-2.93, 5.51, 12.16], [-2.04, 8.35, 12.14], [-0.88, 3.34, 12.12], [0.0, 6.2, 12.12], [0.84, 9.07, 12.18], [-4.18, 10.49, 12.01], [2.07, 4.1, 12.02], [2.99, 6.9, 12.13], [-7.07, 9.82, 12.0], [4.19, 1.88, 12.01], [5.01, 4.83, 12.12], [7.02, 2.65, 12.12], [-6.66, 8.16, 13.34], [-4.58, 6.0, 13.29], [-3.74, 8.87, 13.27], [-2.51, 3.81, 13.25], [-1.65, 6.7, 13.27], [-0.84, 9.6, 13.29], [-5.82, 11.02, 13.25], [0.42, 4.52, 13.26], [1.27, 7.4, 13.3], [2.09, 10.31, 13.26], [2.49, 2.37, 13.21], [3.33, 5.24, 13.3], [5.38, 3.1, 13.26], [-4.99, 7.68, 14.76], [-2.91, 5.51, 14.76], [-2.07, 8.4, 14.76], [-0.83, 3.33, 14.74], [0.01, 6.22, 14.75], [0.84, 9.12, 14.76], [-4.15, 10.55, 14.73], [2.07, 4.05, 14.74], [2.91, 6.94, 14.77], [-7.07, 9.84, 14.74], [-1.26, 11.28, 14.74], [4.98, 4.79, 14.76], [-3.75, 2.62, 14.75], [-6.66, 8.16, 16.17], [-4.58, 5.99, 16.15], [-3.74, 8.88, 16.15], [-2.5, 3.82, 16.14], [-1.66, 6.71, 16.14], [-0.83, 9.6, 16.15], [-5.82, 11.03, 16.14], [0.41, 4.54, 16.15], [1.25, 7.43, 16.16], [2.08, 10.32, 16.15], [2.49, 2.39, 16.14], [3.32, 5.27, 16.16], [5.4, 3.11, 16.15], [-4.99, 7.68, 17.55], [-2.91, 5.51, 17.52], [-2.07, 8.41, 17.54], [-0.83, 3.34, 17.54], [0.0, 6.23, 17.55], [0.84, 9.13, 17.57], [-4.15, 10.56, 17.56], [2.07, 4.06, 17.57], [2.9, 6.96, 17.57], [-7.07, 9.84, 17.57], [-1.26, 11.29, 17.56], [4.97, 4.8, 17.54], [-3.75, 2.63, 17.54], [2.55, 7.9, 9.82]]}, "run_times": ["search for forms and paths on the learned potential PET-MAD, 12 runs (96 to 188 atoms): 2 to 430 s each on 8 vCPUs (AMD EPYC, Intel Xeon).", "search for forms and paths on the learned potential PET-MAD (188 atoms): 3,775 s on 16 vCPUs (Intel Xeon).", "r²SCAN relaxations of forms, paths and saddles in the DFT code, 15 runs (187 to 188 atoms): 486 to 4,301 s each on 16 vCPUs (AMD EPYC, Intel Xeon).", "r²SCAN single point, with a search for lower electronic states, in the DFT code, 13 runs (97 to 188 atoms): 39 to 177 s each on one H100.", "PBEsol stresses of the perfect crystal, for its lattice, in the DFT code (2 atoms): 13 s on 16 vCPUs (AMD EPYC).", "PBEsol single point, with a search for lower electronic states, in the DFT code, 6 runs (187 to 188 atoms): 44 to 87 s each on one H100.", "RPBE stresses of the perfect crystal, for its lattice, in the DFT code (2 atoms): 13 s on 16 vCPUs (AMD EPYC).", "RPBE single point, with a search for lower electronic states, in the DFT code, 6 runs (187 to 188 atoms): 45 to 93 s each on one H100.", "r²SCAN relaxations of forms, paths and saddles in the DFT code, 4 runs (96 to 97 atoms): 68 to 627 s each on 8 vCPUs (AMD EPYC).", "r²SCAN single point, with a search for lower electronic states, in the DFT code, 2 runs (96 atoms): 357 s each on 16 vCPUs (AMD EPYC).", "PBEsol single point, with a search for lower electronic states, in the DFT code, 4 runs (96 to 97 atoms): 311 to 386 s each on 8 vCPUs (AMD EPYC).", "RPBE single point, with a search for lower electronic states, in the DFT code, 4 runs (96 to 97 atoms): 366 to 413 s each on 8 vCPUs (AMD EPYC).", "r²SCAN single point, with a search for lower electronic states, in the DFT code, 2 runs (97 atoms): 35 to 36 s each on one H200."]}